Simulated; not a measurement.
{"reaction": "GeClI3 + HI → GeI4 + HCl", "what": "Protolysis in the gas: the I of HI takes the place of Cl on Ge, and that leaves with its H.", "about": "One reaction of two uncharged molecules in the gas. The first is a precursor for atomic layer or chemical vapour deposition, a fragment of one or the product of its earlier exchanges, and the other a co-reactant, etchant, by-product or radical that it may meet. Such reactions run where doses overlap, and are only analogues of those on a surface. The reaction was listed by rule, so the same pair may react faster in another way, and its molecules may never have been made. Each is taken as a monomer, though some, such as BH3 and many of Al's, dimerise. Formulas show which atoms are joined, and no multiple bonds.", "method": {"program": "PySCF 2.15.1, in Gaussian basis sets with density fitting. Elements beyond Kr have scalar-relativistic core potentials, and lighter ones no relativity.", "search": "The learned potential OrbMol-v2 searched each molecule's shapes, conformers and spins. It sought the path from random guesses with the bonds half made, and by drawing the free molecules together, and followed each saddle down on both sides. Isomers of one complex are taken to interconvert freely.", "structures": "The lowest few forms of each molecule and the lowest path's saddles were relaxed in ωB97X-D3(BJ), in def2-TZVP with def2-SVP on C and H. So were that path's intermediates, and the reactants' complex and the deepest one where the potential binds them by over 34 kJ/mol, in one whole spin. That functional also gave the harmonic vibrations (by finite differences), the dipoles, the Mayer bond orders and the Hirshfeld charges, whose free atoms are spherical, spin-restricted Hartree–Fock ones.", "energies": "Single points on those structures in def2-TZVPD, with no counterpoise correction. ωB97M-V is the main method, and each molecule has the spin that is lowest in it. Open shells are unrestricted, and so is a singlet saddle, pair's complex or molecule with a partly filled d shell, where ωB97X-D3(BJ) finds that lower. Those states were tested for stability only in that functional, from which the others start. The d⁰ molecules of Cr, Ru and Os were tested too, unless a doubt says otherwise, but are taken as open shells only where all four functionals prefer that by 8 kJ/mol or more, since exact exchange favours it. Other singlet molecules are restricted and untested. r²SCAN has no exact exchange, and usually puts barriers too low. Spin–orbit coupling is left out, but for the levels of free O, OH and halogen atoms, which are from separate first-order PBE0 runs in our DFT code.", "CCSD(T)": "On restricted Hartree–Fock orbitals with a frozen core, in def2-TZVPP, plus MP2's change on going to def2-QZVPP. It isn't extrapolated to a complete basis. Transition metals' outer s and p shells, and the d shells of Ga to Br and In to I, are correlated in these valence bases with no counterpoise correction, which overbinds their saddles and complexes (by up to 26 kJ/mol, or 39%, in a few tests in MP2).", "thermal_terms": "Ideal gases at 1 bar, of rigid rotors with unscaled harmonic vibrations, each in one conformer. The entropy of modes under about 100 cm⁻¹ is damped by Grimme's formula. All the methods share these terms.", "rates": "Transition-state theory from the free reactants over each saddle, with Eckart's tunnelling. That is in series with their meeting, as hard spheres 5 Å across, and with the products' parting, by detailed balance with such a meeting (or for a single product, with its falling apart at kT/h). They're forward rates, in the limit of high pressure, with any complex in a steady state. An error of 10 kJ/mol changes one eightfold at 300 °C. The shared entropies' error can be tenfold too, and isn't in the spread."}, "known_errors": ["Against measurements on small molecules, ωB97M-V missed three of our five marks. Its reaction enthalpies are off by 7 kJ/mol on average (8%) in 27 cases with no transition metal, which passed, and by 20 (24%) in 14 with one, which missed. Its 16 rates of abstraction are off threefold on average, which passed. Its 12 other rates are off twentyfold, and their changes between like cases by 106%, which missed. The worst are its only two of transition metals: Ti(NMe2)4 with NH3 is ten million times too slow, for no known reason, and Fe(CO)4 with H2, which changes spin, 20,000 times too fast. Its 20 activation energies are off by 7 kJ/mol (42%), which missed. In that order CCSD(T), which lacks that Ti case, is off by 6%, 16%, elevenfold, eightfold and 21%. Four more cases have no calculated rate. Nearly all the rates are of silanes and germanes, and none is of Mo, W, Ru, Rh or Ir, nor of an exchange between centres, a silylation, an addition to an oxo or a transfer of O.", "In 47 random cases with a rate, most of them small, a separate search from other random starts gave one over ten times higher in 1 (2%), by 300,000 times, and over ten times lower in 2.", "DFT refines only the potential's lowest saddle for a stage, unless that fails. "], "molecules": {"GeClI3": {"spin": "singlet", "reacting_bonds": ["Ge–Cl 2.13 Å, order 1.07"], "charges_e": ["Ge +0.26"], "dipole_D": 0.88, "symmetry_number": 3}, "HI": {"spin": "singlet", "reacting_bonds": ["H–I 1.61 Å, order 0.99"], "dipole_D": 0.51, "symmetry_number": 1}, "GeI4": {"spin": "singlet", "reacting_bonds": ["Ge–I 2.47 Å, order 1.08"], "charges_e": ["Ge +0.21"], "dipole_D": 0.0, "symmetry_number": 12}, "HCl": {"spin": "singlet", "reacting_bonds": ["H–Cl 1.28 Å, order 0.99"], "dipole_D": 1.26, "symmetry_number": 1}}, "reaction_enthalpy_at_298_K_kJ_mol": {"ωB97M-V": -8.5, "PW6B95-D3(BJ)": -13.7, "PBE0-D3(BJ)": -14.1, "r²SCAN-D4": -8.6, "CCSD(T)": -14.3, "range": "5.8 kJ/mol, 49% of their mean size", "signs": "agree"}, "of_which_zero_point_kJ_mol": 1.9, "reaction_entropy_at_298_K_J_mol_K": -17.4, "ωB97M-V_reaction_free_energy_at_1_bar_kJ_mol": {"100 °C": -1.7, "200 °C": 0.6, "300 °C": 2.9, "400 °C": 5.3}, "paths": [{"whole_spin": "singlet", "tries": 192, "path": "The lowest found. A lower one may exist.", "stages": [{"saddle_between": "the reactants' complex and the products' complex, by descents in DFT", "imaginary_mode_cm-1": "464i", "enthalpy_over_the_free_reactants_at_298_K_kJ_mol": {"ωB97M-V": 145.9, "PW6B95-D3(BJ)": 127.3, "PBE0-D3(BJ)": 118.0, "r²SCAN-D4": 120.6, "CCSD(T)": 144.0, "range": "27.9 kJ/mol, 21% of their mean size", "signs": "agree"}, "of_which_zero_point_kJ_mol": -1.6, "entropy_at_298_K_J_mol_K": -146.2, "parting": ["Ge–Cl 2.42 Å, order 0.58", "H–I 1.98 Å, order 0.37"], "forming": ["Ge–I 2.86 Å, order 0.63", "H–Cl 1.45 Å, order 0.59"], "charge_on_the_first_reactants_atoms_e": 0.06, "structure_Å": "Cl 0.00 0.00 0.00; Ge -0.24 -2.25 0.87; I 2.20 -2.59 0.26; I -0.07 -2.56 3.32; I -1.26 -3.95 -0.60; I -2.81 -1.06 1.22; H -1.39 0.05 0.40"}]}], "rates": {"°C": [100, 200, 300, 400], "log10_rate_constant_cm3_per_molecule_and_s": {"ωB97M-V": [-34.5, -30.0, -27.1, -25.1], "PW6B95-D3(BJ)": [-31.9, -28.0, -25.4, -23.6], "PBE0-D3(BJ)": [-30.6, -27.0, -24.6, -22.9], "r²SCAN-D4": [-30.9, -27.2, -24.8, -23.1], "CCSD(T)": [-34.2, -29.8, -27.0, -24.9], "range": [3.9, 3.0, 2.5, 2.2]}, "ωB97M-V_log10_chance_per_collision": [-24.8, -20.4, -17.6, -15.5], "ωB97M-V_limited_at_300_°C_by": "a saddle", "ωB97M-V_tunnelling_factor_at_the_highest_saddle": [1.1, 1.1, 1.1, 1.0]}, "run_times": ["search over shapes, conformers and spins, with the learned potential OrbMol-v2, 4 runs (2 to 5 atoms): 7 to 23 s each on 4 vCPUs (AMD EPYC, Intel Xeon).", "ωB97X-D3(BJ) relaxations and vibrations, and single points in four functionals, in PySCF, 2 runs (5 atoms): 351 to 375 s each on 8 vCPUs (AMD EPYC).", "ωB97X-D3(BJ) relaxations and vibrations, and single points in four functionals, in PySCF, 2 runs (2 atoms): 8 to 11 s each on 4 vCPUs (AMD EPYC).", "search for a reaction's path, with the learned potential OrbMol-v2, 2 runs (7 atoms): 104 to 270 s each on 16 vCPUs (AMD EPYC).", "ωB97X-D3(BJ) saddle search and vibrations, and single points in four functionals, in PySCF (7 atoms): 4,615 s on 8 vCPUs (AMD EPYC).", "CCSD(T) in a triple-zeta basis, and MP2 in that and a quadruple-zeta one, in PySCF (7 atoms): 2,650 s on 32 vCPUs (AMD EPYC).", "CCSD(T) in a triple-zeta basis, and MP2 in that and a quadruple-zeta one, in PySCF, 2 runs (5 atoms): 608 to 1,769 s each on 16 vCPUs (AMD EPYC).", "CCSD(T) in a triple-zeta basis, and MP2 in that and a quadruple-zeta one, in PySCF, 2 runs (2 atoms): 4 to 5 s each on 4 vCPUs (AMD EPYC)."]}